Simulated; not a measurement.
{"formula": "FrPa2F11", "space_group": "Ibam", "property": "electric field gradients and quadrupole couplings", "method": {"name": "r²SCAN", "program": "dft", "known_error": "In our tests on 74 crystals, 83 quadrupole couplings of various elements lay typically 10% from the measured ones, and within 25% four times in five, though small ones can be far off."}, "notes": ["The gradients are for atoms at rest. Vzz is the tensor's principal value of largest size. A site's number counts its element's sites in the structure's order. The gradients are calculated with harder PAW data than usual, which can change the gradients at elements other than Pa by about a tenth.", "Spin–orbit coupling is left out, which can move the gradients at and beside Pa. In our tests it moved some heavy elements' by next to nothing, and Bi's in Bi₂Se₃ by over half.", "The remaining notes are on the crystal's structure and ground state.", "Nearly all the compounds of Fr from which the hull is built are copies of like elements' compounds, so a missing competing phase is likelier than usual.", "Few compounds of Pa have been made, so a missing competing phase is likelier than usual.", "Where empty 5f levels set the gap, that in r²SCAN can be far narrower than a hybrid functional's, and we haven't tested it against measurement.", "With spin–orbit coupling a gap in r²SCAN is usually too narrow, so it needn't be nearer the real one than the gap without."], "values": {"sites": {"Fr": {"Vzz_1e21_V_per_m2": -14.2, "asymmetry": 0.32}, "Pa": {"Vzz_1e21_V_per_m2": 29.8, "asymmetry": 0.43, "Vzz_axis": "towards a neighbouring F"}, "F1": {"Vzz_1e21_V_per_m2": 7.49, "asymmetry": 0.28}, "F2": {"Vzz_1e21_V_per_m2": 7.07, "asymmetry": 0.04}, "F3": {"Vzz_1e21_V_per_m2": 3.65, "asymmetry": 0.3}, "F4": {"Vzz_1e21_V_per_m2": 3.48, "asymmetry": 0.39}}}, "structure": {"cell": {"a": 8.567, "b": 10.895, "c": 14.579}, "sites": [["Fr", "4a", 0, 0, 0.25], ["Pa", "8j", 0.1394, 0.3191, 0], ["F", "4d", 0.5, 0, 0], ["F", "8j", 0.1349, 0.7164, 0], ["F", "16k", 0.0931, 0.1993, 0.1072], ["F", "16k", 0.2523, 0.0792, 0.398]], "relaxed_in": "r²SCAN", "starting_structure": "a guess, made by putting other elements into another crystal's structure, with its cell estimated from like compounds, by learned potentials and a fit to DFT's volumes"}, "ground_state": {"method": "r²SCAN", "program": "dft", "energy_above_hull_meV_per_atom": 5, "magnetic_order": "none"}, "run_times": {"this_property": ["r²SCAN single point with electric field gradients (28 atoms, 72 k-points, 800 eV cutoff): 75 s on 16 vCPUs (Intel Xeon)."]}}